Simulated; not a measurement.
{"material": "P6₃/mmc Ti₂InN(0001) on P6₃/mmc Al₅C₃N(0001)", "family": "metals on semiconductors and insulators", "design": {"substrate": "Al5C3N", "film": "Ti2InN", "fit": 1}, "method": "One abrupt interface between two stoichiometric slabs in vacuum, at 0 K, with the film strained to the substrate. Indices are on the axes of each space group's standard setting. Each crystal was relaxed beforehand in r²SCAN+rVV10 in VASP. The learned potential PET-MAD ranked its faces and endings, and with D3 chose the arrangement, and but for magnetic metals and some other magnets set the film's thinning and inner displacements and each slab's far face, which DFT holds as they are. r²SCAN+rVV10 in our DFT code (PAW, 480 eV, dipole correction) relaxed up to 6 Å on each side of the interface, and the same atoms of each slab alone, for up to three pairs of endings. The values are those of the pair with the highest work of separation less the cost of its two cuts, which is the potential's less what the bare slabs gain in DFT. Band edges are those of the unstrained bulk crystals in HSE06, plus any spin–orbit shift from r²SCAN in VASP, lined up by the atoms' potentials in each slab's middle, and followed to the interface along any field there.", "check_against_measurements": {"summary": "The barriers were compared with published measurements on 249 pairs, whatever face was measured and with a pair's two barriers related by its measured gap, and were 0.45 eV off for electrons and 0.53 for holes (root mean square), with the largest misses on wide gaps. Their differences between two substrates under one metal beat predicting none, though for electrons only narrowly without the gaps of over 5 eV, but those between two metals on one substrate didn't: they were 0.44 eV off against 0.38, though 70% of those measured at 0.2 eV or more had the right sign. The works were compared with those of 62 pairs, mostly from liquid drops on ceramics or glass and then raised by 28% (the median by which the solid metals' calculated surface energies exceed their liquids' measured surface tensions), and were 0.76 J/m² too high on average, most of all on nitrides, SiC and diamond, and their differences were worse than predicting none (1.04 against 0.54 J/m²). The dipole is unchecked. Where two metals' barriers were calculated to differ by 0.65 eV or more, the measured difference was typically a third of that, so a ranking of metals is the calculation's, and may not hold in real contacts. The 25 electron barriers that were calculated at 0.6 eV or less, with 1.5 eV or more for holes, were 0.5 eV too low on average. About a fifth of the library was added after this comparison: most of its magnets, ordered alloys and semimetals, every crystal of over 24 atoms, and those with Pr, Nd or a noble gas. Eleven electron barriers with those metals, seven of them Cr's, were then 0.77 eV off, or 0.43 without Cr on BN, which was 2.2 eV too low. Three more were stopped unfinished.", "properties": {"electron barrier": {"bar": "missed, with an error in a change of substrate of 0.63 eV, against a bar of 0.40 and 1.31 for predicting no change", "least_change_taken_as_resolved": "0.65 eV"}, "hole barrier": {"bar": "missed, with an error in a change of substrate of 0.80 eV, against a bar of 0.40 and 1.71 for predicting no change", "least_change_taken_as_resolved": "0.8 eV"}}, "failed": {"a barrier's change between two metals on one substrate": "an error of 0.44 eV, against a bar of 0.40 and 0.38 for predicting no change", "work of separation": "an error in a change of 1.04 J/m², against a bar of 0.45 and 0.54 for predicting no change"}}, "known_limit": "Against measurements of liquid metals on crystals with a gap, this method's works of separation did worse than predicting no change. They are those of ideal, clean faces, and can be many times the measured ones, above all on diamond, SiC and nitrides.", "warnings": ["Nothing tests whether the two crystals would react, or whether this interface could be grown. Other faces, endings or oxygen contents can give very different values."], "substrate": {"formula": "Al5C3N", "space_group": "P6_3/mmc", "lattice_lengths_A": [3.322, 3.322, 20.757], "face": "(0001)", "cells_in_the_ending": 1, "outer_planes_before_relaxing": "AlC, Al at 2.2 Å", "hse06_gap_eV": 2.3, "r2scan_rvv10_gap_without_spin_orbit_coupling_eV": 1.8, "spin_orbit_coupling_included": false, "bare_ionisation_energy_eV": 4.83, "bare_electron_affinity_eV": 2.53}, "film": {"formula": "Ti2InN", "space_group": "P6_3/mmc", "lattice_lengths_A": [3.065, 3.065, 13.999], "face": "(0001)", "cells_in_the_ending": 1, "outer_planes_before_relaxing": "Ti, N at 1.1 Å, Ti at 2.2 Å", "note": "The lattice lengths are the unstrained crystal's, and the bare levels the strained film's.", "bare_work_function_eV": 4.86}, "fit": "9 cells of Ti₂InN(0001) on 7 of Al₅C₃N(0001), with [1-210] along [5-4-10], in 66.9 Å² and 198 atoms; the film is strained by −4.4% and −4.4% in the plane and +2.9% along its normal", "values": {"electron_barrier_eV": 0.26, "hole_barrier_eV": 2.04, "work_of_separation_J_per_m2": 2.09, "shortest_distance_across_A": 2.51, "interface_dipole_eV": 2.07}, "standard_errors": {}, "definitions": {"electron_barrier_eV": "The substrate's conduction edge less the Fermi level.", "hole_barrier_eV": "The Fermi level less the substrate's valence edge.", "work_of_separation_J_per_m2": "The energy to part the interface into two relaxed slabs, with the film still strained.", "shortest_distance_across_A": "The shortest distance between an atom of the substrate and one of the film.", "interface_dipole_eV": "How far joining raises the film's levels against the substrate's, from where a common vacuum level puts them."}, "search": ["the learned potential PET-MAD, with D3's dispersion, relaxed 64 placings of 4 pairs of endings, and has a work of separation of 2.59 J/m² for this one", "Al₅C₃N ends, before relaxing and in one cell of its face, in AlC, Al at 2.2 Å", "Ti₂InN ends, before relaxing and in one cell of its face, in Ti, N at 1.1 Å, Ti at 2.2 Å"], "other_endings": ["in the same DFT with Al₅C₃N ending in AlN, AlC at 2.1 Å, which ranks 0.63 J/m² behind: electron barrier −0.01 eV, hole barrier 2.32 eV, dipole +1.91 eV and work of separation 1.45 J/m² (its joined cell's furthest atom, of Ti, moved 0.18 Å; less sure, for charge in r²SCAN's own bands and a negative barrier)"], "bonding": "shortest distance across 2.51 Å (Ti–Al, the film's atom first); contacts within 1.17 times their covalent radii and 0.7 Å of both atoms' shortest: Ti–Al 26.9 per nm² at 2.51–3.02 Å, Ti–C 9.0 per nm² at 2.53–2.68 Å", "structure": {"cell_A": [[-1.661, 8.631, 0.0], [-6.645, -5.754, 0.0], [0.0, 0.0, 46.08]], "symbols": "Al N Al C Al C Al C Al Al N Al C Al C Al C Al Al N Al C Al C Al C Al Al N Al C Al C Al C Al Al N Al C Al C Al C Al Al N Al C Al C Al C Al Al N Al C Al C Al C Al Al N Al C Al C Al C Al Al N Al C Al C Al C Al Al N Al C Al C Al C Al Al N Al C Al C Al C Al Al N Al C Al C Al C Al Al N Al C Al C Al C Al Al N Al C Al C Al C Al In Ti N Ti In Ti N Ti In Ti N Ti In Ti N Ti In Ti N Ti In Ti N Ti In Ti N Ti In Ti N Ti In Ti N Ti In Ti N Ti In Ti N Ti In Ti N Ti In Ti N Ti In Ti N Ti In Ti N Ti In Ti N Ti In Ti N Ti In Ti N Ti", "substrate_atoms": 126, "positions_from_the_learned_potential_A": [[-3.32, -1.92, 6.76], [-4.98, -2.88, 6.62], [-4.98, -2.88, 8.65], [-3.32, -1.92, 8.97], [-3.32, -1.92, 10.89], [-4.98, -2.88, 11.88], [-4.98, -0.96, 12.87], [-4.98, -0.96, 14.78], [-4.98, -2.88, 15.07], [-4.98, -0.96, 17.07], [-4.98, -2.88, 17.07], [-4.98, -2.88, 19.06], [-4.98, -0.96, 19.35], [-4.95, -0.95, 21.25], [-4.96, -2.88, 22.22], [-3.34, -1.93, 23.27], [-3.31, -1.86, 25.27], [-4.93, -2.97, 25.35], [-4.98, 0.96, 6.76], [-6.64, -0.0, 6.62], [-6.64, -0.0, 8.65], [-4.98, 0.96, 8.97], [-4.98, 0.96, 10.89], [-6.64, 0.0, 11.88], [-6.64, 1.92, 12.87], [-6.64, 1.92, 14.78], [-6.64, 0.0, 15.07], [-6.64, 1.92, 17.07], [-6.64, 0.0, 17.07], [-6.64, 0.0, 19.06], [-6.64, 1.92, 19.35], [-6.65, 1.89, 21.25], [-6.64, 0.02, 22.35], [-4.98, 0.96, 23.26], [-4.98, 0.96, 25.41], [-6.61, -0.15, 25.19], [-1.66, 0.96, 6.76], [-3.32, -0.0, 6.62], [-3.32, -0.0, 8.65], [-1.66, 0.96, 8.97], [-1.66, 0.96, 10.89], [-3.32, 0.0, 11.88], [-3.32, 1.92, 12.87], [-3.32, 1.92, 14.78], [-3.32, 0.0, 15.07], [-3.32, 1.92, 17.07], [-3.32, 0.0, 17.07], [-3.32, 0.0, 19.06], [-3.32, 1.92, 19.35], [-3.34, 1.94, 21.25], [-3.34, -0.0, 22.35], [-1.62, 1.03, 23.15], [-1.64, 1.09, 25.03], [-3.21, 0.11, 25.2], [-3.32, 3.83, 6.76], [-4.98, 2.87, 6.62], [-4.98, 2.87, 8.65], [-3.32, 3.83, 8.97], [-3.32, 3.84, 10.89], [-4.98, 2.88, 11.88], [-4.98, 4.8, 12.87], [-4.98, 4.8, 14.78], [-4.98, 2.88, 15.07], [-4.98, 4.8, 17.07], [-4.98, 2.88, 17.07], [-4.98, 2.88, 19.06], [-4.98, 4.8, 19.35], [-4.98, 4.81, 21.26], [-4.97, 2.86, 22.35], [-3.3, 3.83, 23.27], [-3.38, 3.82, 25.27], [-5.13, 2.92, 25.2], [-6.64, 3.83, 6.76], [-8.3, 2.87, 6.62], [-8.3, 2.87, 8.65], [-6.64, 3.83, 8.97], [-6.64, 3.84, 10.89], [0.0, 0.0, 11.88], [-6.64, -3.84, 12.87], [-6.64, -3.84, 14.78], [0.0, 0.0, 15.07], [-6.64, -3.84, 17.07], [0.0, 0.0, 17.07], [0.0, 0.0, 19.06], [-6.64, -3.84, 19.35], [-6.64, -3.84, 21.21], [-0.02, -0.02, 22.22], [-6.72, 3.84, 23.15], [-6.77, 3.79, 25.04], [-0.11, 0.0, 25.35], [-6.64, -1.92, 6.76], [-1.66, 2.87, 6.62], [-1.66, 2.87, 8.65], [-6.64, -1.92, 8.97], [-6.64, -1.92, 10.89], [-1.66, 2.88, 11.88], [-1.66, 4.8, 12.87], [-1.66, 4.8, 14.78], [-1.66, 2.88, 15.07], [-1.66, 4.8, 17.07], [-1.66, 2.88, 17.07], [-1.66, 2.88, 19.06], [-1.66, 4.8, 19.35], [-1.67, 4.79, 21.26], [-1.67, 2.9, 22.22], [-6.61, -1.99, 23.15], [-6.54, -2.0, 25.04], [-1.6, 2.97, 25.35], [-1.66, 6.71, 6.76], [-3.32, 5.75, 6.62], [-3.32, 5.75, 8.65], [-1.66, 6.71, 8.97], [-1.66, 6.71, 10.89], [-3.32, 5.75, 11.88], [-1.66, -0.96, 12.87], [-1.66, -0.96, 14.78], [-3.32, 5.75, 15.07], [-1.66, -0.96, 17.07], [-3.32, 5.75, 17.07], [-3.32, 5.75, 19.06], [-1.66, -0.96, 19.35], [-1.65, -0.97, 21.26], [-3.32, 5.76, 22.34], [-1.67, 6.73, 23.27], [-1.62, 6.68, 25.26], [-3.32, 5.76, 25.38], [-1.67, 6.08, 39.46], [-6.65, 0.65, 36.97], [-7.2, -0.95, 35.81], [-1.67, 6.08, 34.64], [-6.65, 0.65, 32.25], [-1.66, 6.09, 29.88], [-7.24, -0.91, 28.7], [-6.65, 0.77, 27.54], [-2.77, -1.59, 39.46], [-2.77, 7.36, 36.97], [-3.33, 5.76, 35.81], [-2.77, -1.59, 34.64], [-2.77, 7.36, 32.25], [-2.78, -1.59, 29.88], [-3.33, 5.76, 28.8], [-2.74, 7.32, 27.56], [-5.54, -0.63, 39.46], [-3.88, -0.31, 36.97], [-4.43, -1.91, 35.81], [-5.54, -0.64, 34.64], [-3.88, -0.31, 32.25], [-5.56, -0.64, 29.85], [-4.47, -1.93, 28.71], [-3.99, -0.38, 27.55], [-0.56, 0.33, 39.46], [-7.2, 3.52, 36.97], [-7.76, 1.92, 35.81], [-0.56, 0.32, 34.64], [-7.2, 3.52, 32.25], [-0.55, 0.33, 29.85], [-7.75, 1.96, 28.71], [-7.07, 3.63, 27.45], [-3.33, 1.29, 39.46], [-1.66, 1.61, 36.97], [-2.22, 0.01, 35.81], [-3.33, 1.28, 34.64], [-1.67, 1.6, 32.25], [-3.32, 1.27, 29.85], [-2.24, -0.05, 28.7], [-1.63, 1.43, 27.45], [-6.1, 2.25, 39.46], [-4.43, 2.56, 36.97], [-4.99, 0.96, 35.81], [-6.1, 2.24, 34.64], [-4.43, 2.56, 32.25], [-6.09, 2.26, 29.85], [-4.99, 0.96, 28.69], [-4.32, 2.5, 27.55], [-1.11, 3.2, 39.46], [-6.09, -2.23, 36.97], [-6.65, -3.83, 35.81], [-1.11, 3.2, 34.64], [-6.1, -2.23, 32.25], [-1.11, 3.19, 29.85], [-6.65, -3.83, 28.67], [-6.26, -2.18, 27.45], [-3.88, 4.16, 39.46], [-2.22, 4.48, 36.97], [-2.77, 2.88, 35.81], [-3.88, 4.16, 34.64], [-2.22, 4.48, 32.25], [-3.88, 4.15, 29.88], [-2.74, 2.85, 28.71], [-2.27, 4.46, 27.56], [-4.99, -3.51, 39.46], [-4.99, 5.44, 36.97], [-5.54, 3.84, 35.81], [-4.99, -3.51, 34.64], [-4.99, 5.44, 32.25], [-5.0, -3.51, 29.85], [-5.48, 3.85, 28.7], [-4.98, 5.49, 27.56]], "relaxed_positions_A": [[-3.32, -1.92, 6.76], [-4.98, -2.88, 6.62], [-4.98, -2.88, 8.65], [-3.32, -1.92, 8.97], [-3.32, -1.92, 10.89], [-4.98, -2.88, 11.88], [-4.98, -0.96, 12.87], [-4.98, -0.96, 14.78], [-4.98, -2.88, 15.07], [-4.98, -0.96, 17.07], [-4.98, -2.88, 17.07], [-4.98, -2.88, 19.06], [-4.98, -0.96, 19.35], [-4.95, -0.95, 21.26], [-4.96, -2.88, 22.21], [-3.33, -1.91, 23.32], [-3.31, -1.87, 25.32], [-4.96, -2.96, 25.45], [-4.98, 0.96, 6.76], [-6.64, -0.0, 6.62], [-6.64, -0.0, 8.65], [-4.98, 0.96, 8.97], [-4.98, 0.96, 10.89], [-6.64, 0.0, 11.88], [-6.64, 1.92, 12.87], [-6.64, 1.92, 14.78], [-6.64, 0.0, 15.07], [-6.64, 1.92, 17.07], [-6.64, 0.0, 17.07], [-6.64, 0.0, 19.06], [-6.64, 1.92, 19.35], [-6.66, 1.89, 21.26], [-6.65, 0.01, 22.29], [-4.98, 0.96, 23.3], [-4.98, 0.96, 25.28], [-6.58, -0.16, 25.37], [-1.66, 0.96, 6.76], [-3.32, -0.0, 6.62], [-3.32, -0.0, 8.65], [-1.66, 0.96, 8.97], [-1.66, 0.96, 10.89], [-3.32, 0.0, 11.88], [-3.32, 1.92, 12.87], [-3.32, 1.92, 14.78], [-3.32, 0.0, 15.07], [-3.32, 1.92, 17.07], [-3.32, 0.0, 17.07], [-3.32, 0.0, 19.06], [-3.32, 1.92, 19.35], [-3.34, 1.94, 21.26], [-3.33, -0.01, 22.29], [-1.64, 1.01, 23.19], [-1.64, 1.08, 25.06], [-3.21, 0.13, 25.36], [-3.32, 3.83, 6.76], [-4.98, 2.87, 6.62], [-4.98, 2.87, 8.65], [-3.32, 3.83, 8.97], [-3.32, 3.84, 10.89], [-4.98, 2.88, 11.88], [-4.98, 4.8, 12.87], [-4.98, 4.8, 14.78], [-4.98, 2.88, 15.07], [-4.98, 4.8, 17.07], [-4.98, 2.88, 17.07], [-4.98, 2.88, 19.06], [-4.98, 4.8, 19.35], [-4.98, 4.81, 21.28], [-4.97, 2.87, 22.29], [-3.32, 3.82, 23.32], [-3.37, 3.82, 25.31], [-5.15, 2.91, 25.37], [-6.64, 3.83, 6.76], [-8.3, 2.87, 6.62], [-8.3, 2.87, 8.65], [-6.64, 3.83, 8.97], [-6.64, 3.84, 10.89], [0.0, 0.0, 11.88], [-6.64, -3.84, 12.87], [-6.64, -3.84, 14.78], [0.0, 0.0, 15.07], [-6.64, -3.84, 17.07], [0.0, 0.0, 17.07], [0.0, 0.0, 19.06], [-6.64, -3.84, 19.35], [-6.64, -3.84, 21.23], [-0.01, -0.02, 22.21], [-6.7, 3.83, 23.19], [-6.76, 3.8, 25.06], [-0.09, 0.02, 25.44], [-6.64, -1.92, 6.76], [-1.66, 2.87, 6.62], [-1.66, 2.87, 8.65], [-6.64, -1.92, 8.97], [-6.64, -1.92, 10.89], [-1.66, 2.88, 11.88], [-1.66, 4.8, 12.87], [-1.66, 4.8, 14.78], [-1.66, 2.88, 15.07], [-1.66, 4.8, 17.07], [-1.66, 2.88, 17.07], [-1.66, 2.88, 19.06], [-1.66, 4.8, 19.35], [-1.67, 4.8, 21.28], [-1.67, 2.9, 22.21], [-6.61, -1.96, 23.18], [-6.55, -2.0, 25.06], [-1.6, 2.95, 25.44], [-1.66, 6.71, 6.76], [-3.32, 5.75, 6.62], [-3.32, 5.75, 8.65], [-1.66, 6.71, 8.97], [-1.66, 6.71, 10.89], [-3.32, 5.75, 11.88], [-1.66, -0.96, 12.87], [-1.66, -0.96, 14.78], [-3.32, 5.75, 15.07], [-1.66, -0.96, 17.07], [-3.32, 5.75, 17.07], [-3.32, 5.75, 19.06], [-1.66, -0.96, 19.35], [-1.65, -0.97, 21.28], [-3.32, 5.76, 22.33], [-1.65, 6.72, 23.32], [-1.62, 6.68, 25.32], [-3.32, 5.75, 25.47], [-1.67, 6.07, 39.64], [-6.65, 0.63, 37.16], [-7.21, -0.97, 36.0], [-1.67, 6.06, 34.82], [-6.66, 0.63, 32.43], [-1.66, 6.09, 30.02], [-7.24, -0.92, 28.84], [-6.66, 0.75, 27.7], [-2.78, -1.6, 39.64], [-2.78, 7.35, 37.16], [-3.33, 5.75, 36.0], [-2.78, -1.61, 34.82], [-2.78, 7.35, 32.43], [-2.78, -1.6, 30.02], [-3.33, 5.76, 28.93], [-2.73, 7.32, 27.66], [-5.55, -0.65, 39.64], [-3.88, -0.33, 37.16], [-4.44, -1.93, 36.0], [-5.55, -0.65, 34.82], [-3.89, -0.33, 32.43], [-5.56, -0.63, 30.0], [-4.48, -1.94, 28.85], [-3.98, -0.38, 27.7], [-0.56, 0.31, 39.64], [-7.21, 3.51, 37.16], [-7.76, 1.91, 36.0], [-0.56, 0.31, 34.82], [-7.21, 3.51, 32.43], [-0.55, 0.33, 29.97], [-7.76, 1.97, 28.85], [-7.08, 3.63, 27.57], [-3.33, 1.27, 39.64], [-1.67, 1.59, 37.16], [-2.22, -0.01, 36.0], [-3.33, 1.27, 34.82], [-1.67, 1.59, 32.43], [-3.32, 1.27, 30.0], [-2.24, -0.05, 28.84], [-1.64, 1.43, 27.57], [-6.1, 2.23, 39.64], [-4.44, 2.55, 37.16], [-4.99, 0.95, 36.0], [-6.1, 2.23, 34.82], [-4.44, 2.55, 32.43], [-6.09, 2.26, 30.0], [-4.99, 0.96, 28.85], [-4.34, 2.51, 27.71], [-1.12, 3.19, 39.64], [-6.1, -2.24, 37.16], [-6.65, -3.84, 36.0], [-1.12, 3.19, 34.82], [-6.1, -2.24, 32.43], [-1.11, 3.19, 29.97], [-6.65, -3.83, 28.78], [-6.25, -2.18, 27.58], [-3.89, 4.15, 39.64], [-2.22, 4.47, 37.16], [-2.78, 2.87, 36.0], [-3.89, 4.15, 34.82], [-2.23, 4.47, 32.43], [-3.87, 4.15, 30.02], [-2.73, 2.85, 28.84], [-2.27, 4.45, 27.67], [-4.99, -3.52, 39.64], [-4.99, 5.43, 37.16], [-5.55, 3.83, 36.0], [-4.99, -3.53, 34.82], [-4.99, 5.43, 32.43], [-5.0, -3.51, 29.97], [-5.49, 3.85, 28.84], [-4.98, 5.49, 27.67]], "largest_force_eV_per_A": 0.025}, "run_times": ["structure search with the learned potential PET-MAD and D3 (198 atoms): 392 s on 16 vCPUs (AMD EPYC).", "r²SCAN+rVV10 potentials and edges of a bulk crystal in our DFT code (18 atoms): 10 s on 16 vCPUs (AMD EPYC).", "HSE06 band edges of a bulk crystal in our DFT code (18 atoms): 8 s on 16 vCPUs (AMD EPYC).", "r²SCAN+rVV10 relaxation of a slab in our DFT code, 5 runs (72 to 198 atoms): 33 to 438 s each on 16 vCPUs (AMD EPYC, Intel Xeon).", "r²SCAN+rVV10 single point of a slab in our DFT code, 5 runs (72 to 198 atoms): 74 to 272 s each on 16 vCPUs (AMD EPYC, Intel Xeon)."]}